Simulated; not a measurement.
{"series": "Adsorption of the compounds MCl4 on Si₀.₅Ge₀.₅(100)-(2×1), with one Cl on each dimer atom, beyond DFT", "what_changes": "the central atom M", "about": "These values are gathered from the members' own records, and the series may have further members that aren't given here. A pair of members is compared in the methods that have both. The methods disagree on it if two put it in opposite orders, each by more than any stated margin, and it's otherwise too close to tell if one is within that margin. Signs are counted likewise. A percentage is null where the mean size is within the margin. Agreement between methods doesn't show that they're right.", "quantities": [{"quantity": "adsorption energy, in eV", "methods_and_checks": ["Plane-wave PAW DFT, with one adsorbate in a periodic slab's cell. A learned potential proposed the poses, r²SCAN+rVV10 relaxed the best, and the other functionals took its lowest structure, which they relaxed again on metals and left as it was elsewhere, so another form may be lower in them. Each value is for the lowest structure found in which the adsorbate stays whole, counted from the clean slab and the free adsorbate, and is negative for binding. A member that reacted in every start, or in effect in its lowest structure, is missing. Reactions weren't searched for and no barrier was calculated, so a member with no remark on a lower product may be only metastable too. Members can also differ in their cell, as each one's coverage shows, and unlike surfaces in their slab's thickness and in how fully they're ended. The methods beyond DFT are single points on r²SCAN+rVV10's structures. The RPA takes the whole slab and PBEsol's orbitals, and rSE adds renormalised single excitations. A CCSD(T)-corrected value is RPA+rSE's on the slab, or failing that r²SCAN+rVV10's, plus CCSD(T)'s difference from it on a capped cluster."], "members": [{"member": "SiCl4", "note": "0.8 per nm²; no bond to the surface; in r²SCAN+rVV10 its class is unchecked against measurements; in RPA+rSE its class is unchecked against measurements", "RPA+rSE": -0.29, "RPA": -0.24, "r²SCAN+rVV10": -0.29, "rev-vdW-DF2": -0.26, "RPBE-D3": -0.26, "HSE06-D3": -0.36, "ωB97M-V": -0.32}, {"member": "TiCl4", "note": "0.8 per nm²; no bond to the surface; in r²SCAN+rVV10 its class is unchecked against measurements; in RPA+rSE its class is unchecked against measurements", "RPA+rSE": -0.34, "RPA": -0.27, "r²SCAN+rVV10": -0.31, "rev-vdW-DF2": -0.27, "RPBE-D3": -0.28, "HSE06-D3": -0.41, "ωB97M-V": -0.35}, {"member": "HfCl4", "note": "0.8 per nm²; no bond to the surface; in r²SCAN+rVV10 its class is unchecked against measurements; in RPA+rSE its class is unchecked against measurements", "RPA+rSE": -0.38, "RPA": -0.3, "r²SCAN+rVV10": -0.36, "rev-vdW-DF2": -0.3, "RPBE-D3": -0.29, "HSE06-D3": -0.46, "ωB97M-V": -0.4}], "agreement": {"margin": 0.05, "all methods": {"on_each_member's_sign": {"agree": 3, "disagree": 0}, "on_each_pair's_order": {"agree": 0, "disagree": 0, "too_close_to_tell": 3}}, "RPA against RPA+rSE": {"on_each_member's_sign": {"agree": 3, "disagree": 0}, "on_each_pair's_order": {"agree": 1, "disagree": 0, "too_close_to_tell": 2}, "mean_difference": 0.0667, "mean_absolute_difference_as_percent_of_the_mean_size": 19.8, "mean_absolute_difference_in_changes_between_members_as_percent_of_their_mean_size": 33.3}, "r²SCAN+rVV10 against RPA+rSE": {"on_each_member's_sign": {"agree": 3, "disagree": 0}, "on_each_pair's_order": {"agree": 1, "disagree": 0, "too_close_to_tell": 2}, "mean_difference": 0.0167, "mean_absolute_difference_as_percent_of_the_mean_size": 5.0, "mean_absolute_difference_in_changes_between_members_as_percent_of_their_mean_size": 33.3}, "rev-vdW-DF2 against RPA+rSE": {"on_each_member's_sign": {"agree": 3, "disagree": 0}, "on_each_pair's_order": {"agree": 0, "disagree": 0, "too_close_to_tell": 3}, "mean_difference": 0.06, "mean_absolute_difference_as_percent_of_the_mean_size": 17.8, "mean_absolute_difference_in_changes_between_members_as_percent_of_their_mean_size": 55.6}, "RPBE-D3 against RPA+rSE": {"on_each_member's_sign": {"agree": 3, "disagree": 0}, "on_each_pair's_order": {"agree": 0, "disagree": 0, "too_close_to_tell": 3}, "mean_difference": 0.06, "mean_absolute_difference_as_percent_of_the_mean_size": 17.8, "mean_absolute_difference_in_changes_between_members_as_percent_of_their_mean_size": 66.7}, "HSE06-D3 against RPA+rSE": {"on_each_member's_sign": {"agree": 3, "disagree": 0}, "on_each_pair's_order": {"agree": 1, "disagree": 0, "too_close_to_tell": 2}, "mean_difference": -0.0733, "mean_absolute_difference_as_percent_of_the_mean_size": 21.8, "mean_absolute_difference_in_changes_between_members_as_percent_of_their_mean_size": 11.1}, "ωB97M-V against RPA+rSE": {"on_each_member's_sign": {"agree": 3, "disagree": 0}, "on_each_pair's_order": {"agree": 1, "disagree": 0, "too_close_to_tell": 2}, "mean_difference": -0.02, "mean_absolute_difference_as_percent_of_the_mean_size": 5.9, "mean_absolute_difference_in_changes_between_members_as_percent_of_their_mean_size": 22.2}}}]}